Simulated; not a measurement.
{"material": "Fd-3m ZrMo₂(100) on P2/c YTaO₄(001)", "family": "metals on semiconductors and insulators", "design": {"substrate": "YTaO4", "film": "ZrMo2", "fit": 1}, "method": "One abrupt interface between two stoichiometric slabs in vacuum, at 0 K, with the film strained to the substrate. Indices are on the axes of each space group's standard setting. Each crystal was relaxed beforehand in r²SCAN+rVV10 in VASP. The learned potential PET-MAD ranked its faces and endings, and with D3 chose the arrangement, and but for magnetic metals and some other magnets set the film's thinning and inner displacements and each slab's far face, which DFT holds as they are. r²SCAN+rVV10 in our DFT code (PAW, 480 eV, dipole correction) relaxed up to 6 Å on each side of the interface, and the same atoms of each slab alone, for up to three pairs of endings. The values are those of the pair with the highest work of separation less the cost of its two cuts, which is the potential's less what the bare slabs gain in DFT. Band edges are those of the unstrained bulk crystals in HSE06, plus any spin–orbit shift from r²SCAN in VASP, lined up by the atoms' potentials in each slab's middle, and followed to the interface along any field there.", "check_against_measurements": {"summary": "The barriers were compared with published measurements on 249 pairs, whatever face was measured and with a pair's two barriers related by its measured gap, and were 0.45 eV off for electrons and 0.53 for holes (root mean square), with the largest misses on wide gaps. Their differences between two substrates under one metal beat predicting none, though for electrons only narrowly without the gaps of over 5 eV, but those between two metals on one substrate didn't: they were 0.44 eV off against 0.38, though 70% of those measured at 0.2 eV or more had the right sign. The works were compared with those of 62 pairs, mostly from liquid drops on ceramics or glass and then raised by 28% (the median by which the solid metals' calculated surface energies exceed their liquids' measured surface tensions), and were 0.76 J/m² too high on average, most of all on nitrides, SiC and diamond, and their differences were worse than predicting none (1.04 against 0.54 J/m²). The dipole is unchecked. Where two metals' barriers were calculated to differ by 0.65 eV or more, the measured difference was typically a third of that, so a ranking of metals is the calculation's, and may not hold in real contacts. The 25 electron barriers that were calculated at 0.6 eV or less, with 1.5 eV or more for holes, were 0.5 eV too low on average. About a fifth of the library was added after this comparison: most of its magnets, ordered alloys and semimetals, every crystal of over 24 atoms, and those with Pr, Nd or a noble gas. Eleven electron barriers with those metals, seven of them Cr's, were then 0.77 eV off, or 0.43 without Cr on BN, which was 2.2 eV too low. Three more were stopped unfinished.", "properties": {"electron barrier": {"bar": "missed, with an error in a change of substrate of 0.63 eV, against a bar of 0.40 and 1.31 for predicting no change", "least_change_taken_as_resolved": "0.65 eV"}, "hole barrier": {"bar": "missed, with an error in a change of substrate of 0.80 eV, against a bar of 0.40 and 1.71 for predicting no change", "least_change_taken_as_resolved": "0.8 eV"}}, "failed": {"a barrier's change between two metals on one substrate": "an error of 0.44 eV, against a bar of 0.40 and 0.38 for predicting no change", "work of separation": "an error in a change of 1.04 J/m², against a bar of 0.45 and 0.54 for predicting no change"}}, "known_limit": "Against measurements of liquid metals on crystals with a gap, this method's works of separation did worse than predicting no change. They are those of ideal, clean faces, and can be many times the measured ones, above all on diamond, SiC and nitrides.", "warnings": ["Nothing tests how far the two crystals would react in time, or whether this interface could be grown. Other faces, endings or oxygen contents can give very different values."], "caution": "Some of these results are doubtful; see the notes after them.", "substrate": {"formula": "YTaO4", "space_group": "P2/c", "lattice_lengths_A": [5.108, 5.432, 5.293], "face": "(001)", "cells_in_the_ending": 1, "outer_planes_before_relaxing": "O, O at 0.5 Å, YTa at 1.3 Å, O at 2.1 Å (the cut goes through a plane of O₂, and leaves it partly filled, with O)", "on_the_relaxed_bare_face": "each element's outermost atom lies at a depth of 0.0 Å for O, 1.1 Å for Ta and 1.1 Å for Y", "hse06_gap_eV": 5.63, "r2scan_rvv10_gap_without_spin_orbit_coupling_eV": 4.56, "spin_orbit_coupling_included": true, "bare_ionisation_energy_eV": 8.63, "bare_electron_affinity_eV": 3.0}, "film": {"formula": "ZrMo2", "space_group": "Fd-3m", "lattice_lengths_A": [7.587, 7.587, 7.587], "face": "(100)", "cells_in_the_ending": 1, "outer_planes_before_relaxing": "Zr, Mo₂ at 0.9 Å, Zr at 1.9 Å, Mo₂ at 2.8 Å", "on_the_relaxed_bare_face": "each element's outermost atom lies at a depth of 0.0 Å for Zr and 0.7 Å for Mo", "note": "The lattice lengths are the unstrained crystal's, and the bare levels the strained film's.", "bare_work_function_eV": 3.67}, "fit": "1 cell of ZrMo₂(100) on 1 of YTaO₄(001), with [01-1] along [100], in 27.7 Å² and 63 atoms; the film is strained by +1.2% and −4.8% in the plane and +1.6% along its normal", "values": {"electron_barrier_eV": 1.3, "hole_barrier_eV": 4.33, "work_of_separation_J_per_m2": 2.45, "shortest_distance_across_A": 2.13, "interface_dipole_eV": -0.62}, "standard_errors": {"work_of_separation_J_per_m2": 0.15, "electron_barrier_eV": 0.14, "hole_barrier_eV": 0.14, "interface_dipole_eV": 0.23, "shortest_distance_across_A": 0.05}, "definitions": {"electron_barrier_eV": "The substrate's conduction edge less the Fermi level.", "hole_barrier_eV": "The Fermi level less the substrate's valence edge.", "work_of_separation_J_per_m2": "The energy to part the interface into two relaxed slabs, with the film still strained.", "shortest_distance_across_A": "The shortest distance between an atom of the substrate and one of the film.", "interface_dipole_eV": "How far joining raises the film's levels against the substrate's, from where a common vacuum level puts them.", "standard_errors": "Rough allowances for tied endings, a field in a slab, charge in r²SCAN's bands or a semimetal's gap on the k-mesh. They aren't statistical, and leave out the method's own error."}, "search": ["the learned potential PET-MAD, with D3's dispersion, relaxed 32 placings of 2 pairs of endings, and has a work of separation of 2.24 J/m² for this one", "YTaO₄ ends, before relaxing and in one cell of its face, in O, O at 0.5 Å, YTa at 1.3 Å, O at 2.1 Å (the cut goes through a plane of O₂, and leaves it partly filled, with O)", "ZrMo₂ ends, before relaxing and in one cell of its face, in Zr, Mo₂ at 0.9 Å, Zr at 1.9 Å, Mo₂ at 2.8 Å"], "other_endings": ["in the same DFT with ZrMo₂ ending in Mo₂, Zr at 0.9 Å, Mo₂ at 1.9 Å, Zr at 2.8 Å, which ranks 0.31 J/m² behind: electron barrier 1.02 eV, hole barrier 4.61 eV, dipole −0.16 eV and work of separation 2.15 J/m², with a bare work function of 3.86 eV for ZrMo₂ and Mo–O nearest across (its joined cell's furthest atom, of Mo, moved 0.32 Å)", "another pair of endings ties with the first, in this ranking or in the potential's alone, so its values could have come first"], "bonding": "shortest distance across 2.13 Å (Zr–O, the film's atom first); contacts within 1.17 times their covalent radii and 0.7 Å of both atoms' shortest: Zr–O 7.2 per nm² at 2.13–2.14 Å, Mo–O 7.2 per nm² at 2.21–2.38 Å", "structure": {"cell_A": [[5.108, 0.0, 0.0], [0.0, 5.432, 0.0], [0.0, 0.0, 44.8]], "symbols": "O O Y Ta O O O O Y Ta O O O O Y Ta O O O O Y Ta O O O O Y Ta O O O O Y Ta O O O O Y Ta O O Mo Mo Zr Mo Mo Zr Mo Mo Zr Mo Mo Zr Mo Mo Zr Mo Mo Zr Mo Mo Zr", "substrate_atoms": 42, "positions_from_the_learned_potential_A": [[0.2, 2.72, 6.83], [3.31, 0.32, 7.0], [1.83, 4.14, 7.92], [4.41, 1.51, 7.87], [0.62, 0.37, 8.62], [3.09, 2.47, 8.96], [0.45, 2.99, 9.44], [3.04, 5.03, 9.69], [1.64, 1.29, 10.52], [4.21, 3.82, 10.53], [0.25, 5.04, 11.33], [2.87, 3.03, 11.74], [0.13, 2.42, 11.95], [2.73, 0.44, 12.37], [1.35, 4.16, 13.16], [3.91, 1.66, 13.16], [5.09, 0.44, 13.95], [2.58, 2.38, 14.44], [4.94, 3.05, 14.51], [2.42, 4.99, 15.0], [1.05, 1.27, 15.79], [3.61, 3.77, 15.79], [4.79, 4.99, 16.58], [2.28, 3.05, 17.06], [4.64, 2.38, 17.14], [2.12, 0.44, 17.63], [0.75, 4.16, 18.42], [3.31, 1.66, 18.42], [4.49, 0.44, 19.21], [1.98, 2.42, 19.68], [4.36, 3.03, 19.85], [1.82, 5.02, 20.3], [0.46, 1.29, 21.06], [3.0, 3.8, 21.03], [4.15, 5.05, 21.84], [1.7, 2.99, 22.24], [4.11, 2.45, 22.58], [1.47, 0.47, 23.08], [0.13, 4.2, 23.61], [2.7, 1.73, 23.76], [3.86, 0.33, 24.57], [1.64, 3.04, 24.77], [1.39, 4.42, 37.97], [4.22, 4.41, 37.83], [0.23, 1.7, 37.11], [2.75, 0.34, 36.16], [2.76, 3.06, 36.16], [0.22, 4.42, 35.18], [4.04, 1.7, 34.25], [1.49, 1.7, 34.25], [2.76, 4.42, 33.27], [0.2, 3.05, 32.32], [0.2, 0.34, 32.31], [2.75, 1.7, 31.36], [1.48, 4.42, 30.41], [4.03, 4.41, 30.4], [0.2, 1.7, 29.42], [2.77, 0.37, 28.5], [2.77, 3.03, 28.49], [0.2, 4.42, 27.65], [4.17, 1.64, 26.42], [1.39, 1.8, 26.54], [2.79, 4.45, 25.88]], "relaxed_positions_A": [[0.2, 2.72, 6.83], [3.31, 0.32, 7.0], [1.83, 4.14, 7.92], [4.41, 1.51, 7.87], [0.62, 0.37, 8.62], [3.09, 2.47, 8.96], [0.45, 2.99, 9.44], [3.04, 5.03, 9.69], [1.64, 1.29, 10.52], [4.21, 3.82, 10.53], [0.25, 5.04, 11.33], [2.87, 3.03, 11.74], [0.13, 2.42, 11.95], [2.73, 0.44, 12.37], [1.35, 4.16, 13.16], [3.91, 1.66, 13.16], [5.09, 0.44, 13.95], [2.58, 2.38, 14.44], [4.94, 3.05, 14.51], [2.42, 4.99, 15.0], [1.05, 1.27, 15.79], [3.61, 3.77, 15.79], [4.79, 4.99, 16.58], [2.28, 3.05, 17.06], [4.64, 2.38, 17.14], [2.12, 0.44, 17.63], [0.75, 4.16, 18.42], [3.31, 1.66, 18.42], [4.49, 0.44, 19.21], [1.97, 2.4, 19.65], [4.34, 3.04, 19.82], [1.81, 5.01, 20.27], [0.45, 1.29, 21.07], [2.99, 3.78, 21.04], [4.13, 5.05, 21.83], [1.66, 2.98, 22.21], [4.09, 2.46, 22.56], [1.47, 0.45, 22.99], [0.14, 4.19, 23.61], [2.67, 1.69, 23.74], [3.85, 0.3, 24.51], [1.7, 3.06, 24.74], [1.42, 4.45, 38.04], [4.25, 4.44, 37.9], [0.26, 1.73, 37.17], [2.78, 0.37, 36.22], [2.79, 3.08, 36.22], [0.25, 4.44, 35.24], [4.07, 1.73, 34.31], [1.51, 1.73, 34.31], [2.79, 4.44, 33.33], [0.23, 3.08, 32.38], [0.23, 0.37, 32.38], [2.78, 1.72, 31.42], [1.5, 4.44, 30.47], [4.05, 4.44, 30.46], [0.22, 1.72, 29.46], [2.78, 0.39, 28.52], [2.79, 3.08, 28.51], [0.22, 4.44, 27.69], [4.19, 1.63, 26.45], [1.42, 1.8, 26.53], [2.79, 4.49, 25.89]], "largest_force_eV_per_A": 0.026}, "notes_on_the_results": {"warnings": ["YTaO₄'s bare levels, and so the dipole, are those of its partly filled plane, and may be far from a real surface's. So may the line-up, where the crystals hardly bond."]}, "run_times": ["structure search with the learned potential PET-MAD and D3 (63 atoms): 119 s on 16 vCPUs (AMD EPYC).", "r²SCAN+rVV10 potentials and edges of a bulk crystal in our DFT code (12 atoms): 4 s on 16 vCPUs (AMD EPYC).", "HSE06 band edges of a bulk crystal in our DFT code (12 atoms): 12 s on 16 vCPUs (AMD EPYC).", "r²SCAN+rVV10 relaxation of a slab in our DFT code, 5 runs (21 to 63 atoms): 48 to 231 s each on 16 vCPUs (AMD EPYC, Intel Xeon).", "r²SCAN+rVV10 single point of a slab in our DFT code, 5 runs (21 to 63 atoms): 46 to 274 s each on 16 vCPUs (Intel Xeon)."]}